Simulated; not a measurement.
{"property": "how strain changes a point defect's energies", "host": "monoclinic HfO2", "formula": "HfO2", "defect": "Y on a site of Hf paired with an interstitial Cu", "symbol": "Y_Hf–Cu_i", "method": "Plane-wave PAW DFT, in a supercell of 144 sites with one k-point away from Γ, Gaussian smearing of 0.01 eV and no symmetry, at 0 K and without vibrations, dispersion or spin–orbit coupling. Each charge starts from its own lowest site, structure and spin, which a search of many sites, rebonded shapes and random moves had found in r²SCAN and HSE06, without strain and with an older build. HSE06 relaxed the atoms to 0.005 eV/Å without strain, and to 0.01 at each strain of the series. DD-r²SCAN and r²SCAN each moved the atoms again, without strain. Each method has its own lattice and elastic constants, and its cutoff's middle is 510 eV in HSE06, 570 eV in DD-r²SCAN and 570 eV in r²SCAN. DD-r²SCAN is a dielectric-dependent global hybrid on r²SCAN, whose 22.0% of exact exchange is the inverse of r²SCAN's optical permittivity. Each relaxed cell was searched for lower electronic states, with an open shell's net spin held. A strained one starts from the unstrained structure and magnetic order, so another form may come lower under strain. Dipoles come from the stress less the perfect supercell's, averaged over the defect's own symmetry. Charged formation energies have Kumagai and Oba's correction, with r²SCAN's static permittivity and its slope in the strain. Their dipoles take the band edge's own slope, in place of the program's estimated offset.", "known_error": "Against measurements, and as a share of their mean size, HSE06 missed the volumes of 12 dopants in Si, Ge, GaAs and diamond by 20% on average, the pressure shifts of 16 levels in Si, Ge, GaAs and InP by 19%, and the traceless dipoles of 6 defects in Si and diamond by 26%, with every clear sign right. Most of those levels' shifts are largely the band's own. No other host was checked, and so no oxide or nitride.", "definitions": "Strain and stress are positive in tension. The conventional cell's a lies along x and its b in the plane of x and y, and tensors are listed as xx, yy, zz, yz, xz and xy. The elastic dipole is minus the formation energy's slope in the strain, with the atoms' chemical potentials fixed. The relaxation volume is that energy's slope in the pressure, where 1 Å³ is 6.24 meV/GPa. It's the crystal's change of volume at a fixed number of sites. An atom's listed neighbours are only its nearest, and may leave out bonds that are over about a tenth longer. A charged defect's values depend on where its electrons go, and have the Fermi level tied to the valence band's top unless they name the conduction band. Where a strain splits either edge, dipoles and slopes take its mean, while the series takes the highest valence state and the lowest conduction one. Under biaxial strain the crystal is a film on the named plane with a free face, and under uniaxial stress a bar along the named direction with free sides, both by linear elasticity. The values hold only for the printed form and its copies under the host's symmetry. Any form on an unlike site or along an unlike bond wasn't strained, though it can lie close in energy and have slopes of the other sign.", "notes": ["By the search it can also take the charge -2, at which it wasn't strained.", "All the methods share a supercell and k-point that needn't have the host's symmetry. Where an unpaired electron has nearly equal orbitals to choose from, that can pick one or turn the dipole."], "host_crystal": {"space_group": "P2_1/c", "a_b_c_Å": {"HSE06": [5.127, 5.174, 5.302], "DD-r²SCAN": [5.102, 5.164, 5.274], "r²SCAN": [5.113, 5.182, 5.295]}, "β_in_HSE06_degrees": 99.6, "volume_per_atom_Å3": {"HSE06": 11.56, "DD-r²SCAN": 11.42, "r²SCAN": 11.53}, "bulk_modulus_GPa": {"HSE06": 209, "DD-r²SCAN": 202, "r²SCAN": 195}, "elastic_constants_in_HSE06_GPa": {"C11": 358, "C12": 180, "C13": 107, "C15": 45, "C22": 421, "C23": 174, "C25": -9, "C33": 305, "C35": 2, "C44": 97, "C46": -11, "C55": 101, "C66": 141}, "band_gap_eV": {"HSE06": 5.72, "DD-r²SCAN": 6.59, "r²SCAN": 4.59}, "gap_under_pressure_meV_per_GPa": {"HSE06": 0.4, "DD-r²SCAN": 7.8, "r²SCAN": 5.4}, "dipole_to_add_per_unit_charge_for_the_conduction_band_in_HSE06_eV": [0.9, 1.7, -2.1, 0.0, -2.7, 0.0]}, "states": [{"charge": 2, "net_spin_μB": 0, "structure_in_HSE06": {"point_group_within_0.1_Å": "1", "in_words": "One Cu lies between the sites, with 4 O at 1.80 to 1.81 Å and 1 Hf at 2.59 Å. One Y has 7 O at 2.16 to 2.34 Å and 1 Cu at 3.04 Å, and lies on a site of Hf, which in the perfect crystal has 7 neighbours at a mean 2.15 Å. The host's other largest moves are Hf by 0.33 Å and Hf by 0.33 Å.", "nearest_atoms_Å": ["Cu -0.65 1.27 -0.55", "Y 0.64 -1.25 0.57", "O -0.69 0.52 1.10", "O -0.64 2.05 -2.19", "O -1.11 2.83 0.23", "O -0.22 -0.28 -1.36", "O -1.24 -2.25 0.19", "O 1.32 -2.70 2.05", "O 1.76 -2.75 -0.69", "O 1.70 -0.04 2.21", "O 2.26 0.01 -0.56", "Hf -2.61 1.46 1.14", "Hf 1.32 1.00 -2.22"]}, "Bader_charges_and_volumes_in_HSE06": "Cu +1.23 e and 8.1 Å³; Y +2.27 e and 11.5 Å³; the perfect host's Hf +2.77 e and 9.8 Å³; the perfect host's O -1.39 e and 12.5 Å³", "elastic_dipole_eV": {"HSE06": [18.8, 20.1, 15.3, 0.2, -3.3, -4.0], "DD-r²SCAN": [18.3, 21.0, 13.9, -0.1, -3.2, -4.3], "r²SCAN": [18.7, 20.5, 14.0, -0.1, -2.8, -3.8]}, "relaxation_volume_Å3": {"HSE06": 13.7, "DD-r²SCAN": 13.5, "r²SCAN": 14.0}, "relaxation_volume_with_the_Fermi_level_at_the_conduction_band_Å3": {"HSE06": 13.8, "DD-r²SCAN": 16.0, "r²SCAN": 15.7}, "slopes_of_the_formation_energy": {"meV_per_%_of_biaxial_strain": {"(0 0 1)": {"HSE06": -260, "DD-r²SCAN": -269, "r²SCAN": -267}}, "meV_per_%_of_strain_under_uniaxial_stress": {"[1 0 0]": {"HSE06": -107, "DD-r²SCAN": -105, "r²SCAN": -108}}}}, {"charge": 1, "net_spin_μB": 1, "structure_in_HSE06": {"point_group_within_0.04_Å": "1", "in_words": "One Cu lies between the sites, with 4 O at 1.90 to 1.92 Å and 2 Hf at 2.55 to 2.56 Å. One Y has 7 O at 2.16 to 2.33 Å and 1 Cu at 3.00 Å, and lies on a site of Hf, which in the perfect crystal has 7 neighbours at a mean 2.15 Å. The largest moments, in μB, are 0.64 on Cu.", "nearest_atoms_Å": ["Cu -0.64 1.25 -0.54", "Y 0.63 -1.23 0.56", "O -0.68 0.49 1.21", "O -0.64 2.08 -2.28", "O -1.15 2.90 0.26", "O -0.18 -0.37 -1.41", "O -1.23 -2.26 0.20", "O 1.32 -2.70 2.04", "O 1.76 -2.76 -0.69", "O 1.73 -0.05 2.22", "O 2.27 0.01 -0.55", "Hf -2.55 1.46 1.14", "Hf 1.27 0.98 -2.22"]}, "Bader_charges_and_volumes_in_HSE06": "Cu +1.09 e and 8.7 Å³; Y +2.26 e and 11.4 Å³", "elastic_dipole_eV": {"HSE06": [17.7, 18.5, 14.2, 0.4, -4.6, -4.6], "DD-r²SCAN": [17.7, 19.3, 14.0, 0.2, -4.6, -4.9], "r²SCAN": [17.8, 18.7, 13.8, 0.2, -4.1, -4.2]}, "relaxation_volume_Å3": {"HSE06": 13.0, "DD-r²SCAN": 13.5, "r²SCAN": 13.8}, "relaxation_volume_with_the_Fermi_level_at_the_conduction_band_Å3": {"HSE06": 13.1, "DD-r²SCAN": 14.7, "r²SCAN": 14.6}, "slopes_of_the_formation_energy": {"meV_per_%_of_biaxial_strain": {"(0 0 1)": {"HSE06": -246, "DD-r²SCAN": -250, "r²SCAN": -246}}, "meV_per_%_of_strain_under_uniaxial_stress": {"[1 0 0]": {"HSE06": -109, "DD-r²SCAN": -113, "r²SCAN": -113}}}}, {"charge": 0, "net_spin_μB": 0, "structure_in_HSE06": {"point_group_within_0.1_Å": "1", "in_words": "One Y has 7 O at 2.16 to 2.33 Å and 1 Cu at 3.09 Å, and lies on a site of Hf, which in the perfect crystal has 7 neighbours at a mean 2.15 Å. One Cu lies between the sites, with 3 O at 1.95 to 2.05 Å, 1 O at 2.25 Å and 3 Hf at 2.50 to 2.77 Å.", "nearest_atoms_Å": ["Cu -0.87 1.03 -0.74", "Y 0.88 -1.05 0.72", "O -0.36 2.28 -2.19", "O 0.21 -0.46 -1.40", "O -2.67 0.16 -0.26", "O -0.96 -2.12 0.35", "O 1.59 -2.54 2.20", "O -0.39 0.62 1.43", "O 2.04 -2.63 -0.52", "O 2.53 0.17 -0.35", "O 2.03 0.09 2.40", "Hf -2.15 1.66 1.31", "Hf 1.46 1.15 -1.97", "Hf -1.60 -1.53 -1.52"]}, "Bader_charges_and_volumes_in_HSE06": "Y +2.26 e and 11.5 Å³; Cu +0.63 e and 9.9 Å³", "elastic_dipole_eV": {"HSE06": [15.5, 19.3, 11.6, 2.6, -2.7, -3.8], "DD-r²SCAN": [15.3, 20.3, 10.4, 2.9, -2.7, -3.9], "r²SCAN": [14.8, 20.1, 9.4, 3.0, -2.2, -3.7]}, "relaxation_volume_Å3": {"HSE06": 11.2, "DD-r²SCAN": 10.8, "r²SCAN": 10.6}, "slopes_of_the_formation_energy": {"meV_per_%_of_biaxial_strain": {"(0 0 1)": {"HSE06": -251, "DD-r²SCAN": -264, "r²SCAN": -267}}, "meV_per_%_of_strain_under_uniaxial_stress": {"[1 0 0]": {"HSE06": -79, "DD-r²SCAN": -77, "r²SCAN": -72}}}}], "levels": [{"transition": "(+2/+1)", "above_the_valence_band_eV": {"HSE06": 0.88, "DD-r²SCAN": 1.19, "r²SCAN": 0.55}, "growth_of_its_distance_from_the_valence_band_meV_per_GPa": {"HSE06": -4, "DD-r²SCAN": 0, "r²SCAN": -1}, "growth_of_its_distance_from_the_conduction_band_meV_per_GPa": {"HSE06": 5, "DD-r²SCAN": 8, "r²SCAN": 7}}, {"transition": "(+1/0)", "above_the_valence_band_eV": {"HSE06": 2.73, "DD-r²SCAN": 3.31, "r²SCAN": 1.96}, "growth_of_its_distance_from_the_valence_band_meV_per_GPa": {"HSE06": -11, "DD-r²SCAN": -17, "r²SCAN": -20}, "growth_of_its_distance_from_the_conduction_band_meV_per_GPa": {"HSE06": 12, "DD-r²SCAN": 24, "r²SCAN": 25}}], "agreement_of_the_methods": "Each of the defect's volumes and slopes has 3 methods. Of the 15 that aren't close to zero, they differ on the sign of 1 (the shift of (+2/+1) from the valence band), and their range is a median 6% of the largest size. They differ on the order of the charges' volumes.", "series_in_HSE06": {"hydrostatic_pressure": {"volume_change_%": [-1.5, 0.0, 1.5], "pressure_GPa": [3.05, 0.0, -3.16], "band_gap_eV": [5.732, 5.718, 5.723], "charge_+2": {"change_in_formation_energy_meV": [254, 0, -280], "the_same_at_the_conduction_band_meV": [281, 0, -271], "mean_distance_from_Cu_to_its_4_nearest_O_Å": [1.805, 1.808, 1.811], "mean_distance_from_Y_to_its_7_nearest_O_Å": [2.251, 2.261, 2.273]}, "charge_+1": {"change_in_formation_energy_meV": [249, 0, -259], "the_same_at_the_conduction_band_meV": [262, 0, -254], "mean_distance_from_Cu_to_its_4_nearest_O_Å": [1.905, 1.909, 1.913], "mean_distance_from_Y_to_its_7_nearest_O_Å": [2.252, 2.263, 2.275]}, "charge_0": {"change_in_formation_energy_meV": [208, 0, -234], "mean_distance_from_Y_to_its_7_nearest_O_Å": [2.257, 2.266, 2.277], "mean_distance_from_Cu_to_its_3_nearest_O_Å": [1.994, 1.994, 1.973]}, "(+2/+1)_above_the_valence_band_eV": [0.872, 0.877, 0.898], "(+1/0)_above_the_valence_band_eV": [2.69, 2.73, 2.755]}, "biaxial_strain_on_(0 0 1)": {"strain_%": [-2.0, -1.0, 0.0, 1.0, 2.0], "stress_GPa": [-8.91, -4.41, 0.0, 4.24, 8.28], "volume_change_per_unit_strain": 1.08, "band_gap_eV": [5.882, 5.782, 5.718, 5.67, 5.63], "rise_of_the_valence_top_beyond_its_mean_slope_meV": [-37, -8, 0, -7, -28], "charge_+2": {"change_in_formation_energy_meV": [475, 248, 0, -264, -542], "the_same_at_the_conduction_band_meV": [802, 375, 0, -361, -719], "mean_distance_from_Cu_to_its_4_nearest_O_Å": [1.806, 1.807, 1.808, 1.808, 1.808], "mean_distance_from_Y_to_its_7_nearest_O_Å": [2.243, 2.252, 2.261, 2.271, 2.282]}, "charge_+1": {"change_in_formation_energy_meV": [495, 246, 0, -245, -489], "the_same_at_the_conduction_band_meV": [658, 310, 0, -293, -577], "mean_distance_from_Cu_to_its_4_nearest_O_Å": [1.911, 1.91, 1.909, 1.908, 1.907], "mean_distance_from_Y_to_its_7_nearest_O_Å": [2.245, 2.254, 2.263, 2.273, 2.283]}, "charge_0": {"change_in_formation_energy_meV": [476, 244, 0, -253, -503], "mean_distance_from_Y_to_its_7_nearest_O_Å": [2.248, 2.257, 2.266, 2.276, 2.286], "mean_distance_from_Cu_to_its_3_nearest_O_Å": [1.995, 1.99, 1.994, 2.001, 2.006]}, "(+2/+1)_above_the_valence_band_eV": [0.896, 0.875, 0.877, 0.896, 0.93], "(+1/0)_above_the_valence_band_eV": [2.712, 2.728, 2.73, 2.723, 2.716]}, "uniaxial_stress_along_[1 0 0]": {"strain_%": [-1.0, 0.0, 1.0], "stress_GPa": [-2.48, 0.0, 2.59], "volume_change_per_unit_strain": 0.49, "band_gap_eV": [5.737, 5.718, 5.7], "charge_+2": {"change_in_formation_energy_meV": [102, 0, -112], "the_same_at_the_conduction_band_meV": [139, 0, -148], "mean_distance_from_Cu_to_its_4_nearest_O_Å": [1.809, 1.808, 1.806], "mean_distance_from_Y_to_its_7_nearest_O_Å": [2.259, 2.261, 2.265]}, "charge_+1": {"change_in_formation_energy_meV": [106, 0, -112], "the_same_at_the_conduction_band_meV": [125, 0, -130], "mean_distance_from_Cu_to_its_4_nearest_O_Å": [1.911, 1.909, 1.906], "mean_distance_from_Y_to_its_7_nearest_O_Å": [2.26, 2.263, 2.266]}, "charge_0": {"change_in_formation_energy_meV": [76, 0, -82], "mean_distance_from_Y_to_its_7_nearest_O_Å": [2.265, 2.266, 2.269], "mean_distance_from_Cu_to_its_3_nearest_O_Å": [1.991, 1.994, 2.001]}, "(+2/+1)_above_the_valence_band_eV": [0.881, 0.877, 0.877], "(+1/0)_above_the_valence_band_eV": [2.7, 2.73, 2.76]}}, "run_times": ["HSE06 relaxation and search for lower states of the perfect supercell, in the DFT code (144 atoms): 42 s on one H200.", "HSE06 relaxation and search for lower states, in the DFT code, 3 runs (145 atoms): 43 to 47 s each on one H100.", "HSE06 relaxations and searches for lower states under strain of the perfect supercell, in the DFT code, 2 runs (144 atoms): 76 to 92 s each on one H200.", "HSE06 relaxations and searches for lower states under strain of the perfect supercell, in the DFT code (144 atoms): 138 s on one H100.", "HSE06 relaxations and searches for lower states under strain, in the DFT code, 3 runs (145 atoms): 267 to 402 s each on one H100.", "DD-r²SCAN relaxation and search for lower states of the perfect supercell, in the DFT code (144 atoms): 56 s on one H200.", "DD-r²SCAN relaxation and search for lower states, in the DFT code, 3 runs (145 atoms): 54 to 78 s each on one H100.", "r²SCAN relaxation and search for lower states of the perfect supercell, in the DFT code (144 atoms): 178 s on 16 vCPUs (AMD EPYC).", "r²SCAN relaxation and search for lower states, in the DFT code, 3 runs (145 atoms): 276 to 424 s each on 16 vCPUs (AMD EPYC 9755, Intel Xeon 6975P-C, Intel Xeon Platinum 8488C)."]}